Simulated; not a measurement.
{"reaction": "Rh(hfac)(CO) + N2O → RhO(hfac)(CO) + N2", "what": "Oxidation in the gas: N2O gives its O to the metal.", "abbreviations": {"hfac": "hexafluoroacetylacetonate, C5HO2F6"}, "about": "One reaction of two uncharged molecules in the gas. The first is a precursor for atomic layer or chemical vapour deposition, a fragment of one or the product of its earlier exchanges, and the other a co-reactant, etchant, by-product or radical that it may meet. Such reactions run where doses overlap, and are only analogues of those on a surface. The reaction was listed by rule, so the same pair may react faster in another way, and its molecules may never have been made. Each is taken as a monomer, though some, such as BH3 and many of Al's, dimerise. Formulas show which atoms are joined, and no multiple bonds.", "method": {"program": "PySCF 2.15.1, in Gaussian basis sets with density fitting. Elements beyond Kr have scalar-relativistic core potentials, and lighter ones no relativity.", "search": "The learned potential OrbMol-v2 searched each molecule's shapes, conformers and spins. It sought the path from random guesses with the bonds half made, and by drawing the free molecules together, and followed each saddle down on both sides. Isomers of one complex are taken to interconvert freely.", "structures": "The lowest few forms of each molecule and the lowest path's saddles were relaxed in ωB97X-D3(BJ), in def2-TZVP with def2-SVP on C and H. So were that path's intermediates, and the reactants' complex and the deepest one where the potential binds them by over 34 kJ/mol, in one whole spin. That functional also gave the harmonic vibrations (by finite differences), the dipoles, the Mayer bond orders and the Hirshfeld charges, whose free atoms are spherical, spin-restricted Hartree–Fock ones.", "energies": "Single points on those structures in def2-TZVPD, with no counterpoise correction. ωB97M-V is the main method, and each molecule has the spin that is lowest in it. Open shells are unrestricted, and so is a singlet saddle, pair's complex or molecule with a partly filled d shell, where ωB97X-D3(BJ) finds that lower. Those states were tested for stability only in that functional, from which the others start. The d⁰ molecules of Cr, Ru and Os were tested too, unless a doubt says otherwise, but are taken as open shells only where all four functionals prefer that by 8 kJ/mol or more, since exact exchange favours it. Other singlet molecules are restricted and untested. r²SCAN has no exact exchange, and usually puts barriers too low. Spin–orbit coupling is left out, but for the levels of free O, OH and halogen atoms, which are from separate first-order PBE0 runs in our DFT code.", "thermal_terms": "Ideal gases at 1 bar, of rigid rotors with unscaled harmonic vibrations, each in one conformer. The entropy of modes under about 100 cm⁻¹ is damped by Grimme's formula. All the methods share these terms.", "rates": "Transition-state theory from the free reactants over each saddle, with Eckart's tunnelling. That is in series with their meeting, as hard spheres 5 Å across, and with the products' parting, by detailed balance with such a meeting (or for a single product, with its falling apart at kT/h). They're forward rates, in the limit of high pressure, with any complex in a steady state. An error of 10 kJ/mol changes one eightfold at 300 °C. The shared entropies' error can be tenfold too, and isn't in the spread."}, "known_errors": ["Against measurements on small molecules, ωB97M-V missed three of our five marks. Its reaction enthalpies are off by 7 kJ/mol on average (8%) in 27 cases with no transition metal, which passed, and by 20 (24%) in 14 with one, which missed. Its 16 rates of abstraction are off threefold on average, which passed. Its 12 other rates are off twentyfold, and their changes between like cases by 106%, which missed. The worst are its only two of transition metals: Ti(NMe2)4 with NH3 is ten million times too slow, for no known reason, and Fe(CO)4 with H2, which changes spin, 20,000 times too fast. Its 20 activation energies are off by 7 kJ/mol (42%), which missed. In that order CCSD(T), which lacks that Ti case, is off by 6%, 16%, elevenfold, eightfold and 21%. Four more cases have no calculated rate. Nearly all the rates are of silanes and germanes, and none is of Mo, W, Ru, Rh or Ir, nor of an exchange between centres, a silylation, an addition to an oxo or a transfer of O.", "In 47 random cases with a rate, most of them small, a separate search from other random starts gave one over ten times higher in 1 (2%), by 300,000 times, and over ten times lower in 2.", "DFT refines only the potential's lowest saddle for a stage, unless that fails. "], "molecules": {"Rh(hfac)(CO)": {"spin": "singlet", "other_spins_over_it_kJ_mol": {"triplet": {"ωB97M-V": 22.5, "PW6B95-D3(BJ)": 30.1, "PBE0-D3(BJ)": 24.9, "r²SCAN-D4": 31.2}}, "charges_e": ["Rh +0.31"], "dipole_D": 1.5, "symmetry_number": 1}, "N2O": {"spin": "singlet", "reacting_bonds": ["N–O 1.18 Å, order 1.74"], "charges_e": ["N +0.22"], "dipole_D": 0.16, "symmetry_number": 1}, "RhO(hfac)(CO)": {"spin": "triplet", "other_spins_over_it_kJ_mol": {"singlet, as one determinant that mixes spins (⟨S²⟩ is 1.01 in ωB97M-V), so the pure spin's gap can be twice this": {"ωB97M-V": 33.2, "PW6B95-D3(BJ)": 31.8, "PBE0-D3(BJ)": 30.6, "r²SCAN-D4": 32.3}}, "reacting_bonds": ["Rh–O 1.74 Å, order 1.59"], "charges_e": ["Rh +0.41"], "dipole_D": 1.78, "symmetry_number": 1}, "N2": {"spin": "singlet", "dipole_D": 0.0, "symmetry_number": 2}}, "reaction_enthalpy_at_298_K_kJ_mol": {"ωB97M-V": -143.6, "PW6B95-D3(BJ)": -125.5, "PBE0-D3(BJ)": -115.6, "r²SCAN-D4": -142.5, "range": "28.0 kJ/mol, 21% of their mean size", "signs": "agree"}, "of_which_zero_point_kJ_mol": -8.9, "reaction_entropy_at_298_K_J_mol_K": 7.4, "ωB97M-V_reaction_free_energy_at_1_bar_kJ_mol": {"100 °C": -146.1, "200 °C": -146.8, "300 °C": -147.6, "400 °C": -148.4}, "paths": [{"whole_spin": "singlet", "tries": 624, "path": "The lowest found. A lower one may exist.", "stages": [{"saddle_between": "the reactants' complex and the products' complex, by descents in DFT", "imaginary_mode_cm-1": "784i", "enthalpy_over_the_free_reactants_at_298_K_kJ_mol": {"ωB97M-V": 54.3, "PW6B95-D3(BJ)": 61.3, "PBE0-D3(BJ)": 65.6, "r²SCAN-D4": 23.3, "range": "42.3 kJ/mol, 83% of their mean size", "signs": "agree"}, "of_which_zero_point_kJ_mol": -5.8, "entropy_at_298_K_J_mol_K": -139.6, "parting": ["N–O 1.59 Å, order 0.56"], "forming": ["Rh–O 1.88 Å, order 0.93"], "other_bonds_between_the_two": ["Rh–N 2.97 Å, order 0.15"], "charge_on_the_first_reactants_atoms_e": -0.03, "structure_Å": "Rh 0.00 0.00 0.00; C -0.27 0.99 1.55; O -0.43 1.60 2.50; O 1.80 -0.62 0.66; C 2.58 -1.38 0.02; C 2.41 -1.95 -1.25; H 3.20 -2.59 -1.64; C 1.28 -1.71 -2.04; O 0.28 -1.00 -1.77; C 1.19 -2.36 -3.44; F 2.29 -3.08 -3.74; F 0.13 -3.18 -3.50; F 1.05 -1.41 -4.38; C 3.87 -1.69 0.80; F 3.58 -2.28 1.97; F 4.53 -0.55 1.06; F 4.70 -2.51 0.13; N -2.60 1.58 -2.63; N -2.07 1.25 -1.73; O -1.78 0.25 -0.53"}], "lowest_complexes_found": [{"what": "the reactants' complex", "enthalpy_over_the_free_reactants_at_298_K_kJ_mol": {"ωB97M-V": -93.5, "PW6B95-D3(BJ)": -98.9, "PBE0-D3(BJ)": -106.7, "r²SCAN-D4": -118.1, "range": "24.6 kJ/mol, 24% of their mean size", "signs": "agree"}, "entropy_at_298_K_J_mol_K": -153.7, "parting": ["N–O 1.18 Å, order 1.86"], "forming": ["Rh–O 4.29 Å, order 0.03"], "other_bonds_between_the_two": ["Rh–N 2.01 Å, order 0.28"], "charge_on_the_first_reactants_atoms_e": -0.1}]}, {"whole_spin": "triplet", "tries": 624, "path": "The lowest found. A lower one may exist.", "stages": [{"saddle_between": "the reactants' complex and the products' complex, by descents on the potential, whose saddle is like this one", "imaginary_mode_cm-1": "208i", "enthalpy_over_the_free_reactants_at_298_K_kJ_mol": {"ωB97M-V": 104.4, "PW6B95-D3(BJ)": 116.3, "PBE0-D3(BJ)": 110.0, "r²SCAN-D4": 81.2, "range": "35.1 kJ/mol, 34% of their mean size", "signs": "agree"}, "of_which_zero_point_kJ_mol": -3.8, "entropy_at_298_K_J_mol_K": -147.4, "parting": ["N–O 1.33 Å, order 1.09"], "forming": ["Rh–O 2.12 Å, order 0.58"], "other_bonds_between_the_two": ["Rh–N 2.44 Å, order 0.33"], "charge_on_the_first_reactants_atoms_e": 0.31, "spin_on_them": 0.99, "structure_Å": "Rh 0.00 0.00 0.00; C -0.67 -1.07 -1.40; O -1.09 -1.71 -2.24; O 0.75 1.10 1.52; C 0.65 2.34 1.63; C 0.09 3.26 0.72; H 0.10 4.31 0.98; C -0.44 2.86 -0.50; O -0.56 1.70 -0.98; C -0.96 3.94 -1.47; F -2.25 3.71 -1.76; F -0.26 3.91 -2.61; F -0.86 5.18 -0.97; C 1.27 2.88 2.95; F 2.58 2.59 2.99; F 0.67 2.30 4.00; F 1.13 4.21 3.07; N 1.20 -1.92 0.92; N 0.22 -2.04 1.55; O -0.87 -1.30 1.42"}]}], "rates": {"whole_spin": "singlet", "°C": [100, 200, 300, 400], "log10_rate_constant_cm3_per_molecule_and_s": {"ωB97M-V": [-21.2, -19.5, -18.4, -17.6], "PW6B95-D3(BJ)": [-22.2, -20.3, -19.1, -18.1], "PBE0-D3(BJ)": [-22.8, -20.8, -19.4, -18.5], "r²SCAN-D4": [-16.9, -16.1, -15.6, -15.2], "range": [5.9, 4.7, 3.8, 3.3]}, "ωB97M-V_log10_chance_per_collision": [-11.8, -10.1, -9.1, -8.3], "ωB97M-V_limited_at_300_°C_by": "a saddle", "ωB97M-V_tunnelling_factor_at_the_highest_saddle": [1.5, 1.3, 1.2, 1.1]}, "doubts": ["N2O's saddles are easily missed. In 49 such reactions of carbonyls, half as many tries again raised three rates (6%) by two to six powers of ten, so a far faster path may exist.", "Some of these results are doubtful; see the notes after them."], "notes_on_the_results": {"doubts": ["The rate is the singlet path's, which the products in their lowest spins can reach only by a change of spin. That crossing wasn't calculated, and can make it far slower, unless they can first form in that spin at little cost."]}, "run_times": ["search over shapes, conformers and spins, with the learned potential OrbMol-v2, 4 runs (2 to 18 atoms): 12 to 93 s each on 4 vCPUs (AMD EPYC, Intel Xeon).", "ωB97X-D3(BJ) relaxations and vibrations, and single points in four functionals, in PySCF (17 atoms): 8,843 s on 16 vCPUs (AMD EPYC).", "ωB97X-D3(BJ) relaxations and vibrations, and single points in four functionals, in PySCF, 2 runs (2 to 3 atoms): 9 to 39 s each on 4 vCPUs (AMD EPYC).", "ωB97X-D3(BJ) relaxations and vibrations, and single points in four functionals, in PySCF (18 atoms): 7,692 s on 32 vCPUs (Intel Xeon).", "search for a reaction's path, with the learned potential OrbMol-v2, 6 runs (20 atoms): 748 to 2,137 s each on 16 vCPUs (AMD EPYC, Intel Xeon).", "ωB97X-D3(BJ) saddle search and vibrations, and single points in four functionals, in PySCF, 2 runs (20 atoms): 5,835 to 22,936 s each on 32 vCPUs (AMD EPYC, Intel Xeon).", "ωB97X-D3(BJ) relaxation of a complex, its vibrations, and single points in four functionals, in PySCF (20 atoms): 4,852 s on 32 vCPUs (AMD EPYC)."]}